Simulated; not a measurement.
{"material": "amorphous Al₅₅Si₄₅ oxynitride with 28% N", "family": "silicate, aluminate and oxynitride glasses", "design": {"Al": 55, "Mg": 0, "Sr": 0, "La": 0, "Y": 0, "Sc": 0, "Ta": 0, "Ti": 0, "nitrogen": 28}, "nominal_atomic_percent": {"Al": 21.89, "Si": 17.91, "O": 43.35, "N": 16.86}, "method": "One small cell of this glass, which a learned potential quenched from the melt. r²SCAN in the DFT code relaxed the atoms without spin, in a cell whose volume the potential had set, and HSE06 was run on the result. A gap lies between a cell's highest filled and lowest empty levels at Γ, so tail and defect states count. The formation energy is from the elements' crystals and O₂ and N₂ molecules, with no correction. The quench is many orders of magnitude faster than any real melt's, and the glass has no hydrogen or pores, so a deposited film may be denser or lighter. This composition may crystallise, unmix or lose nitrogen when it is really melted.", "check_against_measurements": "None of these values has been checked against measurements.", "atoms_in_the_cell": {"Al": 17, "N": 13, "O": 34, "Si": 14}, "shows_crystalline_order": false, "formation_energy_ev_per_atom": -2.44, "r2scan_gap_ev": 3.538, "hse06_gap_ev": 4.456, "relaxation": {"converged": true, "steps": 15, "energy_change_ev": -0.276, "largest_force_left_ev_per_angstrom": 0.029}, "structure_from_the_learned_potential": {"cubic_cell_side_angstrom": 9.797, "positions_angstrom": {"Al": [[2.762, 1.443, 1.972], [8.688, 2.756, 4.277], [3.262, 6.695, 2.188], [1.402, 2.415, 6.153], [9.054, 8.866, 8.068], [7.181, 8.977, 2.896], [6.464, 1.681, 0.721], [9.629, 9.56, 5.38], [8.347, 4.273, 1.527], [5.785, 1.271, 3.598], [5.202, 4.155, 9.324], [8.031, 6.382, 9.076], [2.895, 8.231, 4.579], [0.59, 4.614, 8.979], [6.463, 4.497, 4.606], [1.219, 4.407, 2.388], [4.271, 3.62, 2.42]], "N": [[0.246, 5.283, 0.943], [8.186, 9.082, 6.356], [2.356, 1.539, 7.412], [2.328, 5.499, 3.381], [5.583, 8.382, 6.961], [6.244, 0.729, 8.934], [3.724, 6.767, 5.377], [2.511, 6.933, 0.503], [7.028, 5.343, 0.408], [4.295, 6.125, 8.011], [3.405, 3.73, 8.851], [8.29, 2.346, 7.744], [0.791, 2.823, 9.297]], "O": [[8.74, 5.042, 8.077], [2.972, 4.289, 6.063], [5.962, 3.345, 7.983], [9.654, 7.335, 9.098], [3.018, 1.261, 0.268], [1.366, 0.573, 2.472], [1.649, 5.575, 8.007], [0.135, 1.61, 5.066], [6.217, 9.448, 4.361], [0.46, 3.771, 6.546], [7.42, 8.025, 8.793], [5.397, 3.119, 1.041], [3.075, 9.554, 5.677], [9.233, 0.35, 9.276], [6.518, 0.595, 2.079], [6.731, 7.492, 2.214], [1.05, 8.539, 4.368], [2.871, 8.591, 8.177], [8.023, 3.998, 5.504], [8.81, 9.447, 3.435], [9.455, 3.627, 2.93], [0.757, 9.233, 6.949], [6.178, 1.197, 6.305], [4.928, 8.134, 9.644], [4.672, 4.302, 4.093], [8.106, 2.572, 0.656], [4.716, 5.613, 1.826], [6.922, 2.569, 3.945], [4.219, 1.782, 3.028], [6.135, 5.789, 5.825], [7.11, 4.995, 2.936], [2.524, 3.246, 2.062], [3.442, 8.234, 2.947], [0.336, 7.911, 1.806]], "Si": [[9.147, 1.944, 9.214], [2.438, 2.301, 8.967], [5.028, 6.787, 6.495], [3.354, 5.246, 4.716], [2.359, 9.664, 7.104], [3.064, 4.898, 7.668], [0.545, 9.075, 2.876], [6.607, 1.895, 7.721], [0.816, 6.927, 0.6], [8.71, 3.805, 6.978], [6.343, 5.993, 1.829], [3.563, 7.417, 9.052], [5.985, 8.842, 8.626], [6.59, 9.398, 5.999]]}}, "structure_relaxed_by_dft": {"cubic_cell_side_angstrom": 9.797, "positions_angstrom": {"Al": [[2.75, 1.451, 1.995], [8.653, 2.76, 4.286], [3.257, 6.75, 2.172], [0.66, 1.892, 6.67], [9.036, 8.867, 8.068], [7.156, 8.966, 2.873], [6.46, 1.679, 0.719], [9.525, 9.435, 5.264], [8.339, 4.301, 1.558], [5.777, 1.281, 3.606], [5.292, 4.144, 9.324], [8.044, 6.365, 9.082], [2.929, 8.291, 4.528], [0.637, 4.58, 9.033], [6.444, 4.548, 4.627], [1.232, 4.432, 2.435], [4.268, 3.614, 2.437]], "N": [[0.229, 5.295, 0.95], [8.17, 8.946, 6.354], [2.277, 1.525, 7.494], [2.332, 5.574, 3.369], [5.553, 8.433, 6.973], [6.318, 0.718, 8.927], [3.831, 6.87, 5.253], [2.511, 6.93, 0.476], [6.993, 5.333, 0.388], [4.274, 6.181, 7.975], [3.52, 3.723, 8.815], [8.501, 2.251, 7.695], [0.857, 2.809, 9.375]], "O": [[8.769, 5.001, 8.112], [3.12, 4.459, 6.068], [6.198, 3.322, 8.062], [9.666, 7.331, 9.051], [3.117, 1.291, 0.312], [1.296, 0.618, 2.431], [1.657, 5.505, 8.019], [9.623, 1.478, 5.088], [6.225, 9.455, 4.364], [0.482, 3.629, 6.483], [7.396, 7.998, 8.835], [5.419, 3.118, 1.065], [3.11, 9.587, 5.651], [9.269, 0.321, 9.32], [6.514, 0.604, 2.086], [6.697, 7.502, 2.178], [1.065, 8.548, 4.326], [2.742, 8.534, 8.111], [7.984, 3.997, 5.533], [8.799, 9.339, 3.402], [9.444, 3.636, 2.942], [0.704, 9.493, 6.856], [6.296, 1.203, 6.291], [4.858, 8.204, 9.618], [4.698, 4.355, 4.064], [8.118, 2.578, 0.65], [4.704, 5.649, 1.813], [6.896, 2.6, 3.913], [4.215, 1.792, 3.049], [6.154, 5.811, 5.879], [7.115, 5.033, 2.928], [2.523, 3.264, 2.071], [3.374, 8.333, 2.862], [0.355, 7.915, 1.76]], "Si": [[9.223, 1.923, 9.309], [2.534, 2.302, 8.986], [5.016, 6.831, 6.48], [3.377, 5.327, 4.699], [2.389, 9.708, 7.069], [3.102, 4.898, 7.652], [0.561, 9.071, 2.836], [6.748, 1.852, 7.715], [0.823, 6.925, 0.568], [8.763, 3.841, 6.959], [6.315, 6.0, 1.811], [3.527, 7.435, 9.006], [5.978, 8.839, 8.63], [6.602, 9.376, 6.0]]}}, "run_times": ["a learned potential's quench at 7 K/ps in LAMMPS, 4 melts to a run, 4 runs (400 to 402 atoms): 3,743 to 3,953 s each on 4 vCPUs (AMD EPYC).", "a learned potential's quench of 6 small cells in LAMMPS (78 atoms): 252 s on 4 vCPUs (AMD EPYC).", "r²SCAN relaxation, 6 runs (78 to 80 atoms): 16 to 34 s each on 16 vCPUs (AMD EPYC).", "r²SCAN single point, 6 runs (78 to 80 atoms): 5 to 9 s each on 16 vCPUs (AMD EPYC, Intel Xeon).", "HSE06 single point, 6 runs (78 to 80 atoms): 11 to 33 s each on 16 vCPUs (AMD EPYC, Intel Xeon)."]}